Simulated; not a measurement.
{"material": "F-43m ZrCoBi(110) on Imma SiB₃(010)", "family": "junctions of semiconductors and insulators", "design": {"substrate": "SiB3", "film": "ZrCoBi", "fit": 1}, "method": "One abrupt interface between two stoichiometric slabs in vacuum, at 0 K, with the film strained to the substrate. Indices are on the axes of each space group's standard setting. Each crystal was relaxed beforehand in r²SCAN+rVV10 in VASP. The learned potential PET-MAD ranked its faces and endings, and with D3 chose the arrangement, and but for magnetic metals and some other magnets set the film's thinning and inner displacements and each slab's far face, which DFT holds as they are. r²SCAN+rVV10 in our DFT code (PAW, 480 eV, dipole correction) relaxed up to 6 Å on each side of the interface, and the same atoms of each slab alone, for up to three pairs of endings. The values are those of the pair with the highest work of separation less the cost of its two cuts, which is the potential's less what the bare slabs gain in DFT. Band edges are those of the unstrained bulk crystals in HSE06, plus any spin–orbit shift from r²SCAN in VASP, lined up by the atoms' potentials in each slab's middle, and followed to the interface along any field there.", "check_against_measurements": {"summary": "The valence offsets were compared with published measurements on 103 pairs, whatever face was measured, and the conduction offsets on 40, many of them derived from measured gaps. They were 0.91 and 0.93 eV off (root mean square). Half of the valence offsets were within 0.38 eV, but 19 missed by over 1 eV, and the worst by 3.9 eV. Sorted afterwards, those with a face that is said to be made neutral by a partly filled plane, or with a warning of a field, did no better than predicting no change, and those with a gap of over 6 eV were about 1.2 eV off. The work and the dipole are unchecked. About a fifth of the library was added after this comparison: most of its magnets, ordered alloys and semimetals, every crystal of over 24 atoms, and those with Pr, Nd or a noble gas.", "properties": {"valence offset": {"bar": "missed, with a mean error in a change of 0.92 eV, against a bar of 0.35 and 1.76 for predicting no change", "least_change_taken_as_resolved": "0.95 eV"}, "conduction offset": {"bar": "missed, with a mean error in a change of 0.70 eV, against a bar of 0.35 and 1.42 for predicting no change", "least_change_taken_as_resolved": "0.95 eV"}}}, "known_limit": "Our DFT code often warns that a k-mesh, which is shifted off Γ, lacks the crystal's symmetry. For 107 bulk crystals with that warning, the HSE06 gaps were within 0.1 eV of VASP's. Its effect on the slabs is untested.", "warnings": ["Only those faces of SiB₃ that have small cells were tried, so it may have one of lower energy.", "Nothing tests how far the two crystals would react in time, or whether this interface could be grown. Other faces, endings or oxygen contents can give very different values."], "caution": "Some of these results are doubtful; see the notes after them.", "substrate": {"formula": "SiB3", "space_group": "Imma", "lattice_lengths_A": [8.352, 12.542, 6.2], "face": "(010)", "cells_in_the_ending": 1, "outer_planes_before_relaxing": "Si₂, Si₂ at 1.2 Å, B₄ at 1.7 Å, B₄ at 2.2 Å (the cut goes through a plane of Si₄, and leaves it partly filled, with Si₂)", "on_the_relaxed_bare_face": "each element's outermost atom lies at a depth of 0.0 Å for Si and 1.2 Å for B", "hse06_gap_eV": 2.19, "r2scan_rvv10_gap_without_spin_orbit_coupling_eV": 1.53, "spin_orbit_coupling_included": false, "bare_ionisation_energy_eV": 5.94, "bare_electron_affinity_eV": 3.75}, "film": {"formula": "ZrCoBi", "space_group": "F-43m", "lattice_lengths_A": [6.167, 6.167, 6.167], "face": "(110)", "cells_in_the_ending": 1, "outer_planes_before_relaxing": "ZrCoBi, ZrCoBi at 2.2 Å", "on_the_relaxed_bare_face": "each element's outermost atom lies at a depth of 0.0 Å for Bi, 0.4 Å for Zr and 0.5 Å for Co", "note": "The lattice lengths are the unstrained crystal's, and the bare levels the strained film's.", "hse06_gap_eV": 1.3, "r2scan_rvv10_gap_without_spin_orbit_coupling_eV": 1.14, "spin_orbit_coupling_included": true, "bare_ionisation_energy_eV": 4.41, "bare_electron_affinity_eV": 3.11}, "fit": "2 cells of ZrCoBi(110) on 1 of SiB₃(010), with [001] along [001], in 51.8 Å² and 194 atoms; the film is strained by +0.5% and −4.2% in the plane and +2.3% along its normal", "values": {"valence_offset_eV": 0.71, "conduction_offset_eV": -0.18, "work_of_separation_J_per_m2": 2.68, "shortest_distance_across_A": 2.14, "interface_dipole_eV": -0.82, "alignment": "straddling (type I), with the lower conduction edge in ZrCoBi and the higher valence edge in ZrCoBi"}, "standard_errors": {}, "definitions": {"valence_offset_eV": "The film's valence edge less the substrate's.", "conduction_offset_eV": "The film's conduction edge less the substrate's.", "work_of_separation_J_per_m2": "The energy to part the interface into two relaxed slabs, with the film still strained.", "shortest_distance_across_A": "The shortest distance between an atom of the substrate and one of the film.", "interface_dipole_eV": "How far joining raises the film's levels against the substrate's, from where a common vacuum level puts them."}, "search": ["the learned potential PET-MAD, with D3's dispersion, relaxed 32 placings, and has a work of separation of 2.71 J/m² for this one", "SiB₃ ends, before relaxing and in one cell of its face, in Si₂, Si₂ at 1.2 Å, B₄ at 1.7 Å, B₄ at 2.2 Å (the cut goes through a plane of Si₄, and leaves it partly filled, with Si₂)", "ZrCoBi ends, before relaxing and in one cell of its face, in ZrCoBi, ZrCoBi at 2.2 Å"], "other_endings": [], "bonding": "shortest distance across 2.14 Å (Co–Si, the film's atom first); contacts within 1.17 times their covalent radii and 0.7 Å of both atoms' shortest: Co–Si 5.8 per nm² at 2.14–2.50 Å, Co–B 1.9 per nm² at 2.26 Å, Zr–B 5.8 per nm² at 2.58–2.75 Å, Zr–Si 11.6 per nm² at 2.61–3.19 Å, Bi–Si 3.9 per nm² at 2.62–2.82 Å", "structure": {"cell_A": [[6.2, 0.0, 0.0], [0.0, 8.352, 0.0], [0.0, 0.0, 64.0]], "symbols": "Si Si Si Si B B B B B B B B B B B B B B B B B B B B B B B B Si Si Si Si Si Si Si Si B B B B B B B B B B B B B B B B B B B B B B B B Si Si Si Si Si Si Si Si B B B B B B B B B B B B B B B B B B B B B B B B Si Si Si Si Si Si Si Si B B B B B B B B B B B B B B B B B B B B B B B B Si Si Si Si Zr Co Bi Zr Co Bi Zr Co Bi Zr Co Bi Zr Co Bi Zr Co Bi Zr Co Bi Zr Co Bi Zr Co Bi Zr Co Bi Zr Co Bi Zr Co Bi Zr Co Bi Zr Co Bi Zr Co Bi Zr Co Bi Zr Co Bi Zr Co Bi Zr Co Bi Zr Co Bi Zr Co Bi Zr Co Bi", "substrate_atoms": 128, "positions_from_the_learned_potential_A": [[3.73, 2.21, 7.94], [6.02, 2.19, 7.54], [3.08, 4.14, 8.89], [6.2, 0.41, 8.94], [6.16, 3.22, 9.42], [3.13, 7.54, 9.56], [6.15, 4.95, 9.59], [3.14, 0.93, 9.43], [1.4, 4.17, 9.9], [1.7, 0.03, 9.9], [4.74, 4.17, 10.01], [4.54, 8.35, 10.0], [0.97, 2.71, 10.85], [2.12, 6.89, 10.81], [0.94, 5.65, 10.82], [2.14, 1.47, 10.85], [5.24, 5.65, 10.88], [4.07, 1.46, 10.91], [5.23, 2.71, 10.93], [4.06, 6.88, 10.87], [1.43, 4.19, 11.72], [1.66, 8.35, 11.72], [4.81, 4.18, 11.81], [4.48, 8.33, 11.81], [0.03, 5.11, 12.27], [3.07, 0.9, 12.27], [0.03, 3.27, 12.27], [3.06, 7.42, 12.26], [3.11, 4.18, 12.8], [6.18, 8.35, 12.8], [0.39, 6.11, 13.99], [2.71, 6.42, 13.99], [0.39, 2.24, 13.99], [2.71, 1.94, 13.99], [6.18, 0.0, 15.18], [3.12, 4.18, 15.18], [3.08, 7.43, 15.71], [0.02, 3.25, 15.71], [3.08, 0.93, 15.71], [0.02, 5.1, 15.71], [4.49, 0.0, 16.19], [4.81, 4.18, 16.19], [1.68, 0.0, 16.25], [1.42, 4.18, 16.25], [4.06, 6.89, 17.1], [5.24, 2.71, 17.1], [4.06, 1.46, 17.1], [5.24, 5.64, 17.1], [2.14, 1.46, 17.14], [0.96, 5.64, 17.14], [2.14, 6.89, 17.14], [0.96, 2.71, 17.14], [4.52, 0.0, 17.99], [4.78, 4.18, 17.99], [1.71, 0.0, 18.05], [1.39, 4.18, 18.05], [3.12, 0.93, 18.53], [6.18, 5.1, 18.53], [3.12, 7.43, 18.53], [6.18, 3.25, 18.53], [0.02, 0.0, 19.06], [3.08, 4.18, 19.06], [3.49, 1.94, 20.26], [5.81, 2.24, 20.26], [3.49, 6.42, 20.26], [5.81, 6.11, 20.26], [3.08, 4.18, 21.45], [0.02, 0.0, 21.45], [6.18, 3.25, 21.98], [3.12, 7.43, 21.98], [6.18, 5.1, 21.98], [3.12, 0.93, 21.98], [1.39, 4.18, 22.46], [1.71, 0.0, 22.46], [4.78, 4.18, 22.52], [4.52, 0.0, 22.52], [0.96, 2.71, 23.37], [2.14, 6.89, 23.37], [0.96, 5.64, 23.37], [2.14, 1.46, 23.37], [5.24, 5.64, 23.41], [4.06, 1.46, 23.41], [5.24, 2.71, 23.41], [4.06, 6.89, 23.41], [1.42, 4.18, 24.26], [1.68, 0.0, 24.26], [4.81, 4.18, 24.33], [4.49, 0.0, 24.33], [0.02, 5.1, 24.81], [3.08, 0.93, 24.81], [0.02, 3.25, 24.81], [3.08, 7.43, 24.81], [3.12, 4.18, 25.33], [6.18, 0.0, 25.33], [0.39, 6.11, 26.53], [2.71, 6.42, 26.53], [0.39, 2.24, 26.53], [2.71, 1.94, 26.53], [6.18, 8.33, 27.71], [3.13, 4.2, 27.73], [3.07, 7.39, 28.27], [0.04, 3.31, 28.22], [3.08, 0.87, 28.16], [0.03, 5.14, 28.3], [4.48, 8.32, 28.7], [4.83, 4.19, 28.74], [1.68, 8.34, 28.75], [1.44, 4.2, 28.81], [4.05, 6.93, 29.72], [5.26, 2.69, 29.56], [4.07, 1.48, 29.49], [5.2, 5.61, 29.73], [2.15, 1.49, 29.52], [0.99, 5.62, 29.76], [2.13, 6.94, 29.76], [0.95, 2.7, 29.62], [4.51, 0.13, 30.5], [4.75, 4.05, 30.54], [1.71, 0.16, 30.53], [1.4, 4.05, 30.64], [3.12, 1.14, 30.94], [6.19, 4.97, 31.1], [3.11, 7.6, 31.11], [6.15, 3.13, 31.14], [0.0, 0.5, 31.5], [3.12, 3.22, 31.44], [2.91, 6.58, 32.84], [6.12, 6.52, 32.34], [0.49, 4.21, 56.1], [5.18, 6.29, 56.0], [3.55, 4.21, 56.46], [3.63, 6.3, 54.08], [2.06, 4.21, 54.03], [0.52, 6.3, 53.93], [0.51, 4.21, 51.75], [5.18, 6.3, 51.75], [3.58, 4.21, 51.8], [3.62, 6.3, 49.56], [2.09, 4.21, 49.56], [0.49, 6.3, 49.56], [0.52, 4.21, 47.33], [5.19, 6.3, 47.33], [3.59, 4.21, 47.33], [3.62, 6.3, 45.1], [2.09, 4.21, 45.1], [0.49, 6.3, 45.1], [0.52, 4.21, 42.87], [5.19, 6.3, 42.87], [3.59, 4.21, 42.87], [3.62, 6.3, 40.64], [2.09, 4.21, 40.64], [0.49, 6.3, 40.64], [0.55, 4.18, 38.39], [5.21, 6.28, 38.43], [3.61, 4.25, 38.46], [3.49, 6.3, 36.19], [2.1, 4.18, 36.17], [0.41, 6.22, 36.15], [0.95, 4.24, 33.37], [4.94, 6.32, 34.13], [3.95, 3.96, 34.01], [0.49, 0.04, 56.1], [5.18, 2.12, 56.0], [3.55, 0.03, 56.46], [3.63, 2.12, 54.08], [2.06, 0.03, 54.03], [0.52, 2.12, 53.93], [0.51, 0.03, 51.75], [5.18, 2.12, 51.75], [3.58, 0.03, 51.8], [3.62, 2.12, 49.56], [2.09, 0.03, 49.56], [0.49, 2.12, 49.56], [0.52, 0.03, 47.33], [5.19, 2.12, 47.33], [3.59, 0.03, 47.33], [3.62, 2.12, 45.1], [2.09, 0.03, 45.1], [0.49, 2.12, 45.1], [0.52, 0.03, 42.87], [5.19, 2.12, 42.87], [3.59, 0.03, 42.87], [3.62, 2.12, 40.64], [2.09, 0.03, 40.64], [0.49, 2.12, 40.64], [0.53, 0.05, 38.38], [5.18, 2.13, 38.42], [3.61, 8.35, 38.47], [3.51, 2.13, 36.41], [2.04, 0.07, 36.31], [0.42, 2.19, 36.02], [0.88, 8.31, 34.03], [5.85, 2.15, 33.14], [3.9, 0.36, 34.1]], "relaxed_positions_A": [[3.73, 2.21, 7.94], [6.02, 2.19, 7.54], [3.08, 4.14, 8.89], [6.2, 0.41, 8.94], [6.16, 3.22, 9.42], [3.13, 7.54, 9.56], [6.15, 4.95, 9.59], [3.14, 0.93, 9.43], [1.4, 4.17, 9.9], [1.7, 0.03, 9.9], [4.74, 4.17, 10.01], [4.54, 8.35, 10.0], [0.97, 2.71, 10.85], [2.12, 6.89, 10.81], [0.94, 5.65, 10.82], [2.14, 1.47, 10.85], [5.24, 5.65, 10.88], [4.07, 1.46, 10.91], [5.23, 2.71, 10.93], [4.06, 6.88, 10.87], [1.43, 4.19, 11.72], [1.66, 8.35, 11.72], [4.81, 4.18, 11.81], [4.48, 8.33, 11.81], [0.03, 5.11, 12.27], [3.07, 0.9, 12.27], [0.03, 3.27, 12.27], [3.06, 7.42, 12.26], [3.11, 4.18, 12.8], [6.18, 8.35, 12.8], [0.39, 6.11, 13.99], [2.71, 6.42, 13.99], [0.39, 2.24, 13.99], [2.71, 1.94, 13.99], [6.18, 0.0, 15.18], [3.12, 4.18, 15.18], [3.08, 7.43, 15.71], [0.02, 3.25, 15.71], [3.08, 0.93, 15.71], [0.02, 5.1, 15.71], [4.49, 0.0, 16.19], [4.81, 4.18, 16.19], [1.68, 0.0, 16.25], [1.42, 4.18, 16.25], [4.06, 6.89, 17.1], [5.24, 2.71, 17.1], [4.06, 1.46, 17.1], [5.24, 5.64, 17.1], [2.14, 1.46, 17.14], [0.96, 5.64, 17.14], [2.14, 6.89, 17.14], [0.96, 2.71, 17.14], [4.52, 0.0, 17.99], [4.78, 4.18, 17.99], [1.71, 0.0, 18.05], [1.39, 4.18, 18.05], [3.12, 0.93, 18.53], [6.18, 5.1, 18.53], [3.12, 7.43, 18.53], [6.18, 3.25, 18.53], [0.02, 0.0, 19.06], [3.08, 4.18, 19.06], [3.49, 1.94, 20.26], [5.81, 2.24, 20.26], [3.49, 6.42, 20.26], [5.81, 6.11, 20.26], [3.08, 4.18, 21.45], [0.02, 0.0, 21.45], [6.18, 3.25, 21.98], [3.12, 7.43, 21.98], [6.18, 5.1, 21.98], [3.12, 0.93, 21.98], [1.39, 4.18, 22.46], [1.71, 0.0, 22.46], [4.78, 4.18, 22.52], [4.52, 0.0, 22.52], [0.96, 2.71, 23.37], [2.14, 6.89, 23.37], [0.96, 5.64, 23.37], [2.14, 1.46, 23.37], [5.24, 5.64, 23.41], [4.06, 1.46, 23.41], [5.24, 2.71, 23.41], [4.06, 6.89, 23.41], [1.42, 4.18, 24.26], [1.68, 0.0, 24.26], [4.81, 4.18, 24.33], [4.49, 0.0, 24.33], [0.02, 5.1, 24.81], [3.08, 0.93, 24.81], [0.02, 3.25, 24.81], [3.08, 7.43, 24.81], [3.12, 4.18, 25.33], [6.18, 0.0, 25.33], [0.39, 6.11, 26.53], [2.71, 6.42, 26.53], [0.39, 2.24, 26.53], [2.71, 1.94, 26.53], [6.19, 8.32, 27.72], [3.12, 4.21, 27.74], [3.09, 7.39, 28.28], [0.03, 3.3, 28.23], [3.1, 0.88, 28.17], [0.02, 5.15, 28.32], [4.49, 8.32, 28.72], [4.81, 4.19, 28.76], [1.69, 8.34, 28.76], [1.43, 4.2, 28.82], [4.05, 6.93, 29.74], [5.26, 2.7, 29.57], [4.08, 1.48, 29.52], [5.19, 5.62, 29.74], [2.15, 1.49, 29.54], [0.99, 5.62, 29.78], [2.13, 6.94, 29.77], [0.94, 2.7, 29.63], [4.52, 0.12, 30.54], [4.72, 4.06, 30.56], [1.71, 0.16, 30.55], [1.38, 4.06, 30.66], [3.12, 1.14, 30.96], [6.17, 4.98, 31.12], [3.11, 7.59, 31.12], [6.12, 3.12, 31.14], [0.03, 0.44, 31.58], [3.11, 3.24, 31.53], [2.92, 6.57, 32.88], [6.08, 6.49, 32.43], [0.53, 4.14, 56.27], [5.22, 6.22, 56.17], [3.59, 4.13, 56.63], [3.68, 6.22, 54.24], [2.1, 4.14, 54.2], [0.57, 6.23, 54.09], [0.56, 4.14, 51.91], [5.23, 6.22, 51.92], [3.63, 4.14, 51.97], [3.67, 6.23, 49.73], [2.14, 4.14, 49.73], [0.54, 6.22, 49.73], [0.57, 4.14, 47.5], [5.24, 6.23, 47.5], [3.64, 4.14, 47.5], [3.67, 6.23, 45.27], [2.14, 4.14, 45.27], [0.54, 6.22, 45.27], [0.57, 4.14, 43.04], [5.24, 6.23, 43.04], [3.64, 4.14, 43.04], [3.67, 6.23, 40.81], [2.14, 4.14, 40.81], [0.54, 6.22, 40.81], [0.6, 4.11, 38.56], [5.25, 6.22, 38.58], [3.65, 4.18, 38.61], [3.55, 6.24, 36.37], [2.18, 4.11, 36.31], [0.46, 6.12, 36.31], [0.91, 4.15, 33.37], [4.99, 6.3, 34.26], [3.92, 3.98, 34.12], [0.53, -0.04, 56.27], [5.22, 2.05, 56.17], [3.59, -0.04, 56.63], [3.68, 2.05, 54.24], [2.1, -0.04, 54.2], [0.57, 2.05, 54.09], [0.56, -0.04, 51.91], [5.23, 2.05, 51.92], [3.63, -0.04, 51.97], [3.67, 2.05, 49.73], [2.14, -0.04, 49.73], [0.54, 2.05, 49.73], [0.57, -0.04, 47.5], [5.24, 2.05, 47.5], [3.64, -0.04, 47.5], [3.67, 2.05, 45.27], [2.14, -0.04, 45.27], [0.54, 2.05, 45.27], [0.57, -0.04, 43.04], [5.24, 2.05, 43.04], [3.64, -0.04, 43.04], [3.67, 2.05, 40.81], [2.14, -0.04, 40.81], [0.54, 2.05, 40.81], [0.58, -0.02, 38.55], [5.22, 2.07, 38.58], [3.66, 8.29, 38.62], [3.61, 2.06, 36.52], [2.1, -0.0, 36.44], [0.5, 2.13, 36.18], [0.75, 8.21, 34.19], [5.76, 2.13, 33.14], [3.8, 0.27, 34.24]], "largest_force_eV_per_A": 0.085}, "notes_on_the_results": {"warnings": ["The slab of SiB₃ carries a field, by which its levels are put 0.23 eV higher at the interface than in its middle. The values are less sure for that.", "Alone, the slab of SiB₃ has states deep in its gap, as a face that isn't fully reconstructed does. Its bare levels, the dipole and the work may therefore be far from a real surface's, and so may the line-up where the crystals hardly bond.", "The slab of ZrCoBi carries a field, by which its levels are put 0.14 eV lower at the interface than in its middle. The values are less sure for that.", "Alone, the slab of ZrCoBi has states deep in its gap, as a face that isn't fully reconstructed does. Its bare levels, the dipole and the work may therefore be far from a real surface's, and so may the line-up where the crystals hardly bond.", "The joined cell has next to no gap in r²SCAN, so the offsets depend on how the states there are filled.", "The crystals have begun to react or mix, and the values include that. These atoms have lost at least half of their shortest bonds to their own crystal, and are bonded to the other: 1 Si of SiB₃ (from Si to Co)."]}, "run_times": ["structure search with the learned potential PET-MAD and D3 (194 atoms): 560 s on 16 vCPUs (Intel Xeon).", "r²SCAN+rVV10 potentials and edges of a bulk crystal in our DFT code, 2 runs (3 to 32 atoms): 6 to 14 s each on 16 vCPUs (AMD EPYC).", "HSE06 band edges of a bulk crystal in our DFT code, 2 runs (3 to 32 atoms): 12 to 16 s each on 16 vCPUs (Intel Xeon).", "r²SCAN+rVV10 relaxation of a slab in our DFT code, 3 runs (66 to 194 atoms): 167 to 1,592 s each on 16 vCPUs (Intel Xeon).", "r²SCAN+rVV10 single point of a slab in our DFT code, 3 runs (66 to 194 atoms): 73 to 609 s each on 16 vCPUs (AMD EPYC, Intel Xeon)."]}